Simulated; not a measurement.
{"property": "nucleation of a metal on a surface: a small cluster, flat against heaped", "metal": "Pd", "atoms": 6, "substrate": "monolayer WSe₂", "series": ["Pd clusters on monolayer WSe₂, by the number of atoms", "Clusters of 6 atoms on monolayer WSe₂, by the metal", "Clusters of 6 Pd atoms, by the substrate"], "slab": "It's one free-standing layer. Its cell has 48 atoms.", "method": "Plane-wave PAW DFT, with a dipole correction, a 2×2 k-mesh and 0.03 eV of Gaussian smearing, from which the energies are extrapolated to none. r²SCAN+rVV10 (cutoff 450 eV) chose the structures. PBEsol (420 eV) and rev-vdW-DF2 (420 eV) relaxed those again wherever they give a value, with no wider search. Each of these has its own lattice constant. HSE06+D3(BJ) (420 eV) gives single points on r²SCAN+rVV10's structures. In the DFT code each final energy had a search for lower electronic states with collinear spins, which doesn't try every magnetic order. There is no spin–orbit, zero-point or thermal term, and no vibrations were calculated. The free atom is in each method's lowest state, which needn't be the real atom's.", "search": "The learned potentials PET-MAD-S v1.6.0 and PET-OMat-S v1.0.0 (with D3) and a third one relaxed 490 random, grown and altered starts, and any that split or came within 4.3 Å of its periodic image was dropped. r²SCAN+rVV10 at 450 eV on a 1×1 k-mesh shifted off Γ began to relax 21 of their low structures, and went on with 6, of which 4 had the full settings. A potential also chose some of the relaxations' steps, but every structure here ends on DFT's own forces (at most 0.06 eV/Å, or 0.08 in the other relaxed methods).", "definitions": "A cluster is heaped if an atom sits on top of others, or stands over 1.2 Å above one and clearly further from the slab, so an upright one counts. Any other is called flat, and can be tilted, puckered or even three-dimensional. Either may be a saddle. One under which a bond of the slab has parted counts apart, as reacted. Reactions, alloying and defects weren't searched for. But for their difference, the energies are of the lower of flat and heaped, and a positive binding is a gain.", "known_errors": "This method missed our own marks against measurements. In r²SCAN+rVV10, dimers' binding on metals had a median error of 47% (0.09 eV; always guessing the measured median gives 34%), too strong in 6 of 14, with the right sign in 10 of 11 changes over 0.1 eV. Lone atoms' binding, nearly all on metals, had a median error of 26% (0.53 eV; always guessing the measured median gives 15%), too strong in 21 of 26, with the right sign in 48 of 62 changes over 0.1 eV. Whether the flat cluster of six is the lower gave the observed wetting in 50 of 59 pairs, and wrongly said 'wets' in 9 and 'does not wet' in 0, while guessing that metals alone are wetted gets 50. No nitride, silica or passivated face was among these. A search of twice the effort from another seed, on 25 random pairs of this sort, ended over 0.1 eV lower for 8 of 129 structures and as much higher for 1 (by at most 1.2 eV, or 11% of that one's binding against free atoms). It found 6 forms that the first hadn't, and missed 3. With a denser mesh (and a metal one layer thicker) or a wider sheet, the binding per atom of 12 clusters of four against free atoms moved by at most 0.09 eV (2%). Heaped less flat moved by at most 0.11 eV (10% of its mean size), but for one case whose new search missed the lowest heap, by 2.0 eV.", "doubts": ["Bulk Pd is magnetic in r²SCAN+rVV10, which the real metal isn't.", "Some of these results are doubtful; see the notes after them."], "energies_eV": {"heaped less flat, for the whole cluster (positive if flat is lower)": {"r²SCAN+rVV10": -0.31, "PBEsol": 0.07, "rev-vdW-DF2": -0.43, "HSE06+D3(BJ)": 0.43}, "binding per atom, against lone adatoms": {"r²SCAN+rVV10": 0.49, "PBEsol": 0.39, "rev-vdW-DF2": 0.49, "HSE06+D3(BJ)": 0.29}, "binding of the last atom, against a lone adatom": {"r²SCAN+rVV10": 0.78, "PBEsol": 0.74, "rev-vdW-DF2": 0.77}, "energy per atom over the bulk metal": {"r²SCAN+rVV10": 1.7, "PBEsol": 1.67, "rev-vdW-DF2": 1.57}, "binding per atom, against free atoms": {"r²SCAN+rVV10": 2.74, "PBEsol": 2.78, "rev-vdW-DF2": 2.46, "HSE06+D3(BJ)": 2.33}, "binding against two clusters, of 4 and 2 atoms": {"r²SCAN+rVV10": 1.42, "PBEsol": 1.23, "rev-vdW-DF2": 1.42, "HSE06+D3(BJ)": 0.99}, "binding against two clusters, of 3 and 3 atoms": {"r²SCAN+rVV10": 1.54, "PBEsol": 1.13, "rev-vdW-DF2": 1.58}}, "agreement_on_the_sign": {"heaped less flat, for the whole cluster (positive if flat is lower)": "the methods disagree", "binding per atom, against lone adatoms": "all 4 methods agree"}, "structures_in_r²SCAN+rVV10": {"surface_cell_ang": [[13.2, 0.0], [6.6, 11.43]], "flat": {"shape": "three-dimensional", "raised_atoms": 0, "distances_between_neighbours_ang": [2.74, 2.75, 2.75, 2.77, 2.78, 2.78, 2.82, 2.83, 2.83], "each_atom's_nearest_in_the_slab_ang": ["Se 2.39, Se 2.49, Se 2.55", "Se 2.40", "Se 2.40", "Se 2.40", "Se 2.39, Se 2.48, Se 2.55", "Se 2.39, Se 2.49, Se 2.55"], "heights_over_the_clean_slab's_highest_atom_but_H_ang": [1.46, 2.22, 2.22, 2.22, 1.46, 1.46], "largest_move_of_a_slab_atom_but_H_ang": 0.14, "bader_charge_e": -0.08, "atoms'_Hirshfeld_moments_muB": [0.0, 0.0, 0.0, 0.0, 0.0, 0.0], "moment_of_the_cell_muB": 0.0, "highest_filled_and_lowest_empty_level_on_the_mesh_from_the_vacuum_eV": [-4.45, -3.81], "binding_within_the_cluster_lifted_off_and_frozen_eV": 9.67, "binding_of_that_frozen_cluster_to_the_slab_eV": 6.46, "distance_to_its_periodic_image_ang": 8.5, "atoms_from_its_middle_ang": ["Pd -3.11 0.01 -0.38", "Pd -0.76 1.39 0.38", "Pd -0.82 -1.36 0.38", "Pd 1.59 -0.03 0.38", "Pd 1.56 2.69 -0.38", "Pd 1.55 -2.70 -0.38"], "nearest_slab_atoms_ang": ["Se -1.55 1.04 -1.86", "Se -0.13 -1.87 -1.86", "Se 1.68 0.82 -1.86", "Se -0.08 3.88 -1.82", "Se 3.40 -1.88 -1.82", "Se -3.33 -2.01 -1.82", "Se 3.35 3.84 -1.80", "Se 1.65 -4.82 -1.80", "Se -5.00 0.98 -1.80", "W 1.64 2.86 -3.47", "W 1.65 -2.86 -3.47", "W -3.30 -0.01 -3.47"]}, "heaped": {"shape": "three-dimensional", "raised_atoms": 2, "distances_between_neighbours_ang": [2.51, 2.55, 2.56, 2.57, 2.58, 2.6, 2.63, 2.69, 2.71, 2.76, 2.96, 3.31], "each_atom's_nearest_in_the_slab_ang": ["Se 2.38", "Se 2.39", "Se 2.41", "Se 4.84", "Se 2.40", "Se 4.85"], "heights_over_the_clean_slab's_highest_atom_but_H_ang": [2.28, 2.33, 2.37, 4.49, 2.32, 4.55], "largest_move_of_a_slab_atom_but_H_ang": 0.04, "bader_charge_e": -0.04, "atoms'_Hirshfeld_moments_muB": [0.2, 0.3, 0.3, 0.3, 0.3, 0.3], "moment_of_the_cell_muB": 2.0, "highest_filled_and_lowest_empty_level_on_the_mesh_from_the_vacuum_eV": [-4.36, -4.03], "binding_within_the_cluster_lifted_off_and_frozen_eV": 12.5, "binding_of_that_frozen_cluster_to_the_slab_eV": 3.95, "distance_to_its_periodic_image_ang": 9.4, "atoms_from_its_middle_ang": ["Pd -1.99 1.19 -0.78", "Pd -0.83 -1.17 -0.73", "Pd 0.71 1.11 -0.69", "Pd -1.12 0.17 1.43", "Pd 1.86 -1.22 -0.74", "Pd 1.37 -0.08 1.49"], "nearest_slab_atoms_ang": ["Se -2.62 1.33 -3.06", "Se -0.97 -1.55 -3.09", "Se 2.33 -1.54 -3.07", "Se 0.68 1.34 -3.09"]}}, "states_in_HSE06+D3(BJ)": {"flat": {"moment_of_the_cell_muB": 0.0, "highest_filled_and_lowest_empty_level_on_the_mesh_from_the_vacuum_eV": [-4.82, -3.5]}, "heaped": {"moment_of_the_cell_muB": 2.0, "highest_filled_and_lowest_empty_level_on_the_mesh_from_the_vacuum_eV": [-4.66, -3.56]}, "clean slab": {"band_edges_from_the_vacuum_on_a_3x3_mesh_through_Gamma_eV": [-5.48, -3.44]}, "D3's_part_of_heaped_less_flat_which_can_jump_with_coordination_eV": 0.99}, "lone_adatom": {"binding_against_the_free_atom_eV": {"r²SCAN+rVV10": 2.25, "PBEsol": 2.39, "rev-vdW-DF2": 1.97, "HSE06+D3(BJ)": 2.04}, "in_r²SCAN+rVV10": {"each_atom's_nearest_in_the_slab_ang": ["Se 2.42, Se 2.42, Se 2.42"], "heights_over_the_clean_slab's_highest_atom_but_H_ang": [1.35], "largest_move_of_a_slab_atom_but_H_ang": 0.15, "bader_charge_e": 0.05, "atoms'_Hirshfeld_moments_muB": [0.0], "moment_of_the_cell_muB": 0.0, "highest_filled_and_lowest_empty_level_on_the_mesh_from_the_vacuum_eV": [-5.24, -3.31]}}, "free_atom's_unpaired_electrons": {"r²SCAN+rVV10": 0.0, "PBEsol": 0.0, "rev-vdW-DF2": 0.0, "HSE06+D3(BJ)": 0.0}, "bulk_metal_cohesive_energy_eV": {"r²SCAN+rVV10": 4.44, "PBEsol": 4.44, "rev-vdW-DF2": 4.02}, "clean_slab_in_r²SCAN+rVV10": {"band_edges_from_the_vacuum_on_a_3x3_mesh_through_Gamma_eV": [-5.35, -3.64]}, "other_runs": "Those of the lone adatom, the clean slab and the other references are in this pair's record of two atoms, and each smaller cluster's in its own.", "notes_on_the_results": {"doubts": ["The program questioned the state or energy of the heaped cluster in HSE06+D3(BJ) (unconfirmed_state)."]}, "run_times": ["relaxations with a learned potential, and not DFT, 5 runs (54 atoms): 1 to 11 s each on one shared H100.", "search for a cluster's structures on the learned potential PET-MAD-S v1.6.0 (54 atoms): 324 s on 8 vCPUs (AMD EPYC).", "search for a cluster's structures on the learned potential PET-OMat-S v1.0.0 (54 atoms): 181 s on 8 vCPUs (Intel Xeon).", "r²SCAN+rVV10 points of a first look at a cluster, in the DFT code, 10 runs (54 atoms): 150 to 332 s each on 8 vCPUs (AMD EPYC 9755, Intel Xeon).", "r²SCAN+rVV10 points of a first look at a cluster (first steps chosen on PET-MAD-S v1.6.0, corrected to them), in the DFT code, 7 runs (54 atoms): 188 to 409 s each on 8 vCPUs (AMD EPYC 9755, Intel Xeon).", "r²SCAN+rVV10 points of a first look at a cluster (first steps chosen on PET-OMat-S v1.0.0, corrected to them), in the DFT code, 4 runs (54 atoms): 183 to 430 s each on 8 vCPUs (AMD EPYC 9755, Intel Xeon).", "r²SCAN+rVV10 points that relax a cluster (first steps chosen on PET-OMat-S v1.0.0, corrected to them), in the DFT code, 2 runs (54 atoms): 95 to 529 s each on 8 vCPUs (AMD EPYC 9755).", "r²SCAN+rVV10 points that relax a cluster, in the DFT code, 2 runs (54 atoms): 125 to 236 s each on 8 vCPUs (AMD EPYC 9755).", "r²SCAN+rVV10 points that relax a cluster (first steps chosen on PET-MAD-S v1.6.0, corrected to them), in the DFT code (54 atoms): 96 s on 8 vCPUs (Intel Xeon).", "r²SCAN+rVV10 points that relax a cluster, with the search for lower states (first steps chosen on PET-OMat-S v1.0.0, corrected to them), in the DFT code (54 atoms): 486 s on 16 vCPUs (Intel Xeon).", "r²SCAN+rVV10 points that relax a cluster, with the search for lower states, in the DFT code, 2 runs (54 atoms): 627 to 1,134 s each on 16 vCPUs (AMD EPYC, Intel Xeon).", "r²SCAN+rVV10 points that relax a cluster, with the search for lower states (first steps chosen on PET-MAD-S v1.6.0, corrected to them), in the DFT code (54 atoms): 422 s on 16 vCPUs (AMD EPYC).", "PBEsol points that relax a cluster, with the search for lower states (first steps chosen on PET-OMat-S v1.0.0, corrected to them), in the DFT code (54 atoms): 176 s on 16 vCPUs (Intel Xeon).", "rev-vdW-DF2 points that relax a cluster, with the search for lower states (first steps chosen on PET-OMat-S v1.0.0, corrected to them), in the DFT code (54 atoms): 249 s on 16 vCPUs (Intel Xeon 6975P-C).", "HSE06+D3(BJ) single point of a cluster on its slab, with the search for lower states, in the DFT code, 2 runs (54 atoms): 1,174 to 1,771 s each on 32 vCPUs (AMD EPYC, Intel Xeon).", "r²SCAN+rVV10 single points of a cluster lifted off its slab, with the search for lower states, in the DFT code, 2 runs (6 atoms): 214 to 310 s each on 8 vCPUs (AMD EPYC 9755, Intel Xeon).", "PBEsol points that relax a cluster, with the search for lower states (first steps chosen on PET-MAD-S v1.6.0, corrected to them), in the DFT code (54 atoms): 248 s on 16 vCPUs (Intel Xeon 6975P-C).", "rev-vdW-DF2 points that relax a cluster, with the search for lower states (first steps chosen on PET-MAD-S v1.6.0, corrected to them), in the DFT code (54 atoms): 291 s on 16 vCPUs (Intel Xeon 6975P-C)."]}